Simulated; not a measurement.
{"material": "P6/mmm YGa₂(0001) on Pca2₁ ZrO₂(100)", "family": "metals on semiconductors and insulators", "design": {"substrate": "ZrO2 Pca2_1", "film": "YGa2", "fit": 1}, "method": "One abrupt interface between two stoichiometric slabs in vacuum, at 0 K, with the film strained to the substrate. Indices are on the axes of each space group's standard setting. Each crystal was relaxed beforehand in r²SCAN+rVV10 in VASP. The learned potential PET-MAD ranked its faces and endings, and with D3 chose the arrangement, and but for magnetic metals and some other magnets set the film's thinning and inner displacements and each slab's far face, which DFT holds as they are. r²SCAN+rVV10 in our DFT code (PAW, 480 eV, dipole correction) relaxed up to 6 Å on each side of the interface, and the same atoms of each slab alone, for up to three pairs of endings. The values are those of the pair with the highest work of separation less the cost of its two cuts, which is the potential's less what the bare slabs gain in DFT. Band edges are those of the unstrained bulk crystals in HSE06, plus any spin–orbit shift from r²SCAN in VASP, lined up by the atoms' potentials in each slab's middle, and followed to the interface along any field there.", "check_against_measurements": {"summary": "The barriers were compared with published measurements on 249 pairs, whatever face was measured and with a pair's two barriers related by its measured gap, and were 0.45 eV off for electrons and 0.53 for holes (root mean square), with the largest misses on wide gaps. Their differences between two substrates under one metal beat predicting none, though for electrons only narrowly without the gaps of over 5 eV, but those between two metals on one substrate didn't: they were 0.44 eV off against 0.38, though 70% of those measured at 0.2 eV or more had the right sign. The works were compared with those of 62 pairs, mostly from liquid drops on ceramics or glass and then raised by 28% (the median by which the solid metals' calculated surface energies exceed their liquids' measured surface tensions), and were 0.76 J/m² too high on average, most of all on nitrides, SiC and diamond, and their differences were worse than predicting none (1.04 against 0.54 J/m²). The dipole is unchecked. Where two metals' barriers were calculated to differ by 0.65 eV or more, the measured difference was typically a third of that, so a ranking of metals is the calculation's, and may not hold in real contacts. The 25 electron barriers that were calculated at 0.6 eV or less, with 1.5 eV or more for holes, were 0.5 eV too low on average. About a fifth of the library was added after this comparison: most of its magnets, ordered alloys and semimetals, every crystal of over 24 atoms, and those with Pr, Nd or a noble gas. Eleven electron barriers with those metals, seven of them Cr's, were then 0.77 eV off, or 0.43 without Cr on BN, which was 2.2 eV too low. Three more were stopped unfinished.", "properties": {"electron barrier": {"bar": "missed, with an error in a change of substrate of 0.63 eV, against a bar of 0.40 and 1.31 for predicting no change", "least_change_taken_as_resolved": "0.65 eV"}, "hole barrier": {"bar": "missed, with an error in a change of substrate of 0.80 eV, against a bar of 0.40 and 1.71 for predicting no change", "least_change_taken_as_resolved": "0.8 eV"}}, "failed": {"a barrier's change between two metals on one substrate": "an error of 0.44 eV, against a bar of 0.40 and 0.38 for predicting no change", "work of separation": "an error in a change of 1.04 J/m², against a bar of 0.45 and 0.54 for predicting no change"}}, "known_limit": "Against measurements of liquid metals on crystals with a gap, this method's works of separation did worse than predicting no change. They are those of ideal, clean faces, and can be many times the measured ones, above all on diamond, SiC and nitrides.", "warnings": ["Nothing tests how far the two crystals would react in time, or whether this interface could be grown. Other faces, endings or oxygen contents can give very different values."], "caution": "Some of these results are doubtful; see the notes after them.", "substrate": {"formula": "ZrO2", "space_group": "Pca2_1", "lattice_lengths_A": [5.272, 5.064, 5.085], "face": "(100)", "cells_in_the_ending": 1, "outer_planes_before_relaxing": "O, O at 0.5 Å, Zr at 1.1 Å, Zr at 1.4 Å (the cut goes through a plane of O₂, and leaves it partly filled, with O)", "on_the_relaxed_bare_face": "each element's outermost atom lies at a depth of 0.0 Å for O and 0.9 Å for Zr", "hse06_gap_eV": 5.5, "r2scan_rvv10_gap_without_spin_orbit_coupling_eV": 4.39, "spin_orbit_coupling_included": true, "bare_ionisation_energy_eV": 8.54, "bare_electron_affinity_eV": 3.04}, "film": {"formula": "YGa2", "space_group": "P6/mmm", "lattice_lengths_A": [4.164, 4.164, 4.111], "face": "(0001)", "cells_in_the_ending": 1, "outer_planes_before_relaxing": "Y, Ga₂ at 2.1 Å", "on_the_relaxed_bare_face": "each element's outermost atom lies at a depth of 0.0 Å for Y and 1.7 Å for Ga", "note": "The lattice lengths are the unstrained crystal's, and the bare levels the strained film's.", "bare_work_function_eV": 3.48}, "fit": "5 cells of YGa₂(0001) on 3 of ZrO₂(100), with [1-100] along [011], in 77.3 Å² and 171 atoms; the film is strained by +3.4% and −0.5% in the plane and −1.6% along its normal", "values": {"electron_barrier_eV": 0.76, "hole_barrier_eV": 4.75, "work_of_separation_J_per_m2": 2.18, "shortest_distance_across_A": 2.14, "interface_dipole_eV": -0.31}, "standard_errors": {}, "definitions": {"electron_barrier_eV": "The substrate's conduction edge less the Fermi level.", "hole_barrier_eV": "The Fermi level less the substrate's valence edge.", "work_of_separation_J_per_m2": "The energy to part the interface into two relaxed slabs, with the film still strained.", "shortest_distance_across_A": "The shortest distance between an atom of the substrate and one of the film.", "interface_dipole_eV": "How far joining raises the film's levels against the substrate's, from where a common vacuum level puts them."}, "search": ["the learned potential PET-MAD, with D3's dispersion, relaxed 32 placings of 2 pairs of endings, and has a work of separation of 2.45 J/m² for this one", "ZrO₂ ends, before relaxing and in one cell of its face, in O, O at 0.5 Å, Zr at 1.1 Å, Zr at 1.4 Å (the cut goes through a plane of O₂, and leaves it partly filled, with O)", "YGa₂ ends, before relaxing and in one cell of its face, in Y, Ga₂ at 2.1 Å"], "other_endings": ["in the same DFT with YGa₂ ending in Ga₂, Y at 2.1 Å, which ranks 1.25 J/m² behind: electron barrier 0.77 eV, hole barrier 4.73 eV, dipole +0.38 eV and work of separation 0.93 J/m², with a bare work function of 4.19 eV for YGa₂ and Ga–O nearest across (its joined cell's furthest atom, of O, moved 1.15 Å)"], "bonding": "shortest distance across 2.14 Å (Y–O, the film's atom first); contacts within 1.17 times their covalent radii and 0.7 Å of both atoms' shortest: Y–O 10.4 per nm² at 2.14–2.51 Å", "structure": {"cell_A": [[5.064, 5.085, 0.0], [-10.128, 5.085, 0.0], [0.0, 0.0, 43.2]], "symbols": "O O Zr Zr O O O O Zr Zr O O O O Zr Zr O O O O Zr Zr O O O O Zr Zr O O O O Zr Zr O O O O Zr Zr O O O O Zr Zr O O O O Zr Zr O O O O Zr Zr O O O O Zr Zr O O O O Zr Zr O O O O Zr Zr O O O O Zr Zr O O O O Zr Zr O O O O Zr Zr O O O O Zr Zr O O O O Zr Zr O O O O Zr Zr O O O O Zr Zr O O O O Zr Zr O O Ga Ga Y Ga Ga Y Ga Ga Y Ga Ga Y Ga Ga Y Ga Ga Y Ga Ga Y Ga Ga Y Ga Ga Y Ga Ga Y Ga Ga Y Ga Ga Y Ga Ga Y Ga Ga Y Ga Ga Y", "substrate_atoms": 126, "positions_from_the_learned_potential_A": [[-5.04, 3.84, 6.85], [-2.56, 6.23, 7.04], [-3.85, 7.64, 7.8], [-1.23, 5.04, 7.96], [-2.32, 8.57, 8.66], [-4.97, 6.35, 8.92], [-4.95, 8.89, 9.45], [-2.3, 5.95, 9.78], [-1.21, 7.63, 10.4], [-3.87, 5.06, 10.69], [-2.86, 8.4, 11.28], [-0.18, 6.35, 11.7], [-5.25, 3.8, 12.02], [-2.89, 5.79, 12.5], [-3.88, 7.64, 13.03], [-1.18, 5.09, 13.36], [-2.17, 8.34, 13.89], [-4.87, 6.36, 14.42], [-4.87, 8.9, 14.6], [-2.17, 5.79, 15.13], [-1.18, 7.64, 15.67], [-3.88, 5.09, 15.99], [-2.89, 8.34, 16.53], [-0.19, 6.36, 17.06], [-5.26, 3.81, 17.24], [-2.89, 5.79, 17.77], [-3.88, 7.64, 18.3], [-1.18, 5.09, 18.63], [-2.17, 8.34, 19.16], [-4.89, 6.35, 19.69], [-4.87, 8.89, 19.91], [-2.21, 5.82, 20.44], [-1.21, 7.64, 20.92], [-3.91, 5.09, 21.24], [-2.84, 8.43, 21.88], [-0.19, 6.34, 22.29], [-5.22, 3.78, 22.55], [-2.95, 5.94, 23.07], [-3.98, 7.64, 23.59], [-1.35, 4.97, 23.64], [-2.45, 8.54, 24.59], [-5.28, 6.48, 24.8], [-5.04, 8.92, 6.85], [-7.62, 6.23, 7.04], [1.22, 2.55, 7.8], [-6.3, 5.04, 7.96], [2.74, 3.48, 8.66], [0.1, 1.27, 8.92], [0.11, 3.8, 9.45], [-7.36, 5.95, 9.78], [-6.28, 7.63, 10.4], [-8.94, 5.06, 10.69], [2.21, 3.31, 11.28], [-5.24, 6.35, 11.7], [-5.25, 8.89, 12.02], [-7.95, 5.79, 12.5], [1.18, 2.55, 13.03], [-6.24, 5.09, 13.36], [2.89, 3.25, 13.89], [0.19, 1.27, 14.42], [0.19, 3.81, 14.6], [-7.24, 5.79, 15.13], [-6.24, 7.64, 15.67], [-8.95, 5.09, 15.99], [2.17, 3.25, 16.53], [-5.26, 6.36, 17.06], [-5.26, 8.9, 17.24], [-7.95, 5.79, 17.77], [1.18, 2.55, 18.3], [-6.24, 5.09, 18.63], [2.89, 3.25, 19.16], [0.16, 1.27, 19.69], [0.21, 3.81, 19.94], [-7.29, 5.85, 20.42], [-6.25, 7.63, 20.91], [-8.96, 5.08, 21.23], [2.28, 3.37, 21.93], [-5.27, 6.33, 22.24], [-5.28, 8.9, 22.57], [-7.94, 5.85, 23.13], [1.22, 2.47, 23.55], [-6.24, 4.99, 23.83], [2.26, 3.57, 24.93], [-0.15, 1.53, 24.75], [0.03, 3.84, 6.85], [2.51, 6.23, 7.04], [-3.85, 2.55, 7.8], [3.83, 5.04, 7.96], [-2.32, 3.48, 8.66], [0.1, 6.35, 8.92], [-4.95, 3.8, 9.45], [2.77, 5.95, 9.78], [-1.21, 2.54, 10.4], [1.19, 5.06, 10.69], [-2.86, 3.31, 11.28], [-0.18, 1.26, 11.7], [-0.18, 3.8, 12.02], [2.17, 5.79, 12.5], [-3.88, 2.55, 13.03], [3.88, 5.09, 13.36], [-2.17, 3.25, 13.89], [0.19, 6.36, 14.42], [-4.87, 3.81, 14.6], [2.89, 5.79, 15.13], [-1.18, 2.55, 15.67], [1.18, 5.09, 15.99], [-2.89, 3.25, 16.53], [-0.19, 1.27, 17.06], [-0.19, 3.81, 17.24], [2.17, 5.79, 17.77], [-3.88, 2.55, 18.3], [3.88, 5.09, 18.63], [-2.17, 3.25, 19.16], [0.17, 6.35, 19.71], [-4.86, 3.8, 19.92], [2.84, 5.84, 20.47], [-1.2, 2.55, 20.92], [1.16, 5.1, 21.27], [-2.76, 3.39, 22.0], [-0.18, 1.24, 22.24], [-0.13, 3.76, 22.57], [2.09, 5.83, 23.25], [-3.97, 2.49, 23.68], [3.85, 5.11, 23.83], [-2.43, 3.59, 24.64], [-0.31, 6.02, 25.02], [-2.27, 1.64, 36.35], [-4.62, 2.33, 36.34], [1.12, 5.04, 34.57], [-2.26, 1.64, 32.55], [-4.61, 2.34, 32.56], [1.1, 5.02, 30.61], [-2.24, 1.68, 28.79], [0.47, 7.36, 28.58], [1.23, 5.07, 26.48], [-5.3, 4.69, 36.35], [-7.66, 5.39, 36.34], [-1.92, 8.09, 34.57], [-5.3, 4.69, 32.55], [-7.65, 5.39, 32.56], [-1.96, 8.12, 30.53], [-5.28, 4.7, 28.67], [-7.55, 5.35, 28.07], [-1.38, 7.73, 26.31], [-1.25, 5.71, 36.35], [-3.6, 6.4, 36.34], [-2.93, 4.02, 34.57], [-1.25, 5.71, 32.55], [-3.6, 6.4, 32.56], [-2.96, 4.05, 30.6], [-1.3, 5.72, 28.78], [-3.61, 6.45, 28.14], [-3.04, 3.88, 26.69], [1.79, 2.66, 36.35], [-0.57, 3.35, 36.34], [0.11, 0.97, 34.57], [1.79, 2.66, 32.55], [-0.56, 3.35, 32.56], [0.15, 0.96, 30.6], [1.8, 2.62, 28.73], [-0.54, 3.42, 28.38], [-0.01, 0.97, 26.81], [-4.29, 8.76, 36.35], [3.49, 4.37, 36.34], [-5.97, 7.07, 34.57], [-4.29, 8.76, 32.55], [3.49, 4.37, 32.56], [-5.93, 7.03, 30.52], [-4.25, 8.78, 28.64], [3.45, 4.4, 28.63], [-6.25, 7.67, 26.35]], "relaxed_positions_A": [[-5.04, 3.84, 6.85], [-2.56, 6.23, 7.04], [-3.85, 7.64, 7.8], [-1.23, 5.04, 7.96], [-2.32, 8.57, 8.66], [-4.97, 6.35, 8.92], [-4.95, 8.89, 9.45], [-2.3, 5.95, 9.78], [-1.21, 7.63, 10.4], [-3.87, 5.06, 10.69], [-2.86, 8.4, 11.28], [-0.18, 6.35, 11.7], [-5.25, 3.8, 12.02], [-2.89, 5.79, 12.5], [-3.88, 7.64, 13.03], [-1.18, 5.09, 13.36], [-2.17, 8.34, 13.89], [-4.87, 6.36, 14.42], [-4.87, 8.9, 14.6], [-2.17, 5.79, 15.13], [-1.18, 7.64, 15.67], [-3.88, 5.09, 15.99], [-2.89, 8.34, 16.53], [-0.19, 6.36, 17.06], [-5.26, 3.81, 17.24], [-2.89, 5.79, 17.77], [-3.88, 7.64, 18.3], [-1.18, 5.09, 18.63], [-2.17, 8.34, 19.16], [-4.87, 6.35, 19.65], [-4.86, 8.9, 19.89], [-2.19, 5.81, 20.41], [-1.2, 7.63, 20.94], [-3.88, 5.08, 21.27], [-2.84, 8.41, 21.84], [-0.2, 6.34, 22.26], [-5.2, 3.77, 22.58], [-2.95, 5.91, 23.07], [-3.99, 7.66, 23.64], [-1.32, 5.0, 23.68], [-2.36, 8.47, 24.56], [-5.26, 6.45, 24.78], [-5.04, 8.92, 6.85], [-7.62, 6.23, 7.04], [1.22, 2.55, 7.8], [-6.3, 5.04, 7.96], [2.74, 3.48, 8.66], [0.1, 1.27, 8.92], [0.11, 3.8, 9.45], [-7.36, 5.95, 9.78], [-6.28, 7.63, 10.4], [-8.94, 5.06, 10.69], [2.21, 3.31, 11.28], [-5.24, 6.35, 11.7], [-5.25, 8.89, 12.02], [-7.95, 5.79, 12.5], [1.18, 2.55, 13.03], [-6.24, 5.09, 13.36], [2.89, 3.25, 13.89], [0.19, 1.27, 14.42], [0.19, 3.81, 14.6], [-7.24, 5.79, 15.13], [-6.24, 7.64, 15.67], [-8.95, 5.09, 15.99], [2.17, 3.25, 16.53], [-5.26, 6.36, 17.06], [-5.26, 8.9, 17.24], [-7.95, 5.79, 17.77], [1.18, 2.55, 18.3], [-6.24, 5.09, 18.63], [2.89, 3.25, 19.16], [0.18, 1.27, 19.64], [0.2, 3.82, 19.92], [-7.27, 5.83, 20.39], [-6.22, 7.62, 20.93], [-8.94, 5.07, 21.25], [2.27, 3.31, 21.88], [-5.26, 6.32, 22.22], [-5.27, 8.9, 22.57], [-7.94, 5.82, 23.11], [1.24, 2.47, 23.56], [-6.23, 4.97, 23.85], [2.36, 3.54, 24.88], [-0.09, 1.49, 24.75], [0.03, 3.84, 6.85], [2.51, 6.23, 7.04], [-3.85, 2.55, 7.8], [3.83, 5.04, 7.96], [-2.32, 3.48, 8.66], [0.1, 6.35, 8.92], [-4.95, 3.8, 9.45], [2.77, 5.95, 9.78], [-1.21, 2.54, 10.4], [1.19, 5.06, 10.69], [-2.86, 3.31, 11.28], [-0.18, 1.26, 11.7], [-0.18, 3.8, 12.02], [2.17, 5.79, 12.5], [-3.88, 2.55, 13.03], [3.88, 5.09, 13.36], [-2.17, 3.25, 13.89], [0.19, 6.36, 14.42], [-4.87, 3.81, 14.6], [2.89, 5.79, 15.13], [-1.18, 2.55, 15.67], [1.18, 5.09, 15.99], [-2.89, 3.25, 16.53], [-0.19, 1.27, 17.06], [-0.19, 3.81, 17.24], [2.17, 5.79, 17.77], [-3.88, 2.55, 18.3], [3.88, 5.09, 18.63], [-2.17, 3.25, 19.16], [0.19, 6.35, 19.67], [-4.87, 3.81, 19.91], [2.86, 5.82, 20.43], [-1.18, 2.54, 20.95], [1.19, 5.09, 21.29], [-2.76, 3.35, 21.94], [-0.17, 1.24, 22.21], [-0.12, 3.76, 22.59], [2.08, 5.78, 23.2], [-3.96, 2.45, 23.72], [3.85, 5.08, 23.88], [-2.44, 3.6, 24.6], [-0.26, 6.07, 25.01], [-2.21, 1.61, 36.39], [-4.56, 2.3, 36.38], [1.17, 5.01, 34.62], [-2.21, 1.61, 32.6], [-4.56, 2.31, 32.6], [1.17, 4.99, 30.66], [-2.17, 1.65, 28.82], [0.53, 7.34, 28.6], [1.24, 5.06, 26.55], [-5.25, 4.66, 36.39], [-7.6, 5.35, 36.38], [-1.86, 8.06, 34.62], [-5.25, 4.66, 32.6], [-7.6, 5.36, 32.6], [-1.89, 8.07, 30.59], [-5.21, 4.67, 28.71], [-7.49, 5.34, 28.07], [-1.4, 7.76, 26.39], [-1.2, 5.68, 36.39], [-3.55, 6.37, 36.38], [-2.88, 3.99, 34.62], [-1.2, 5.68, 32.6], [-3.54, 6.37, 32.6], [-2.9, 4.02, 30.65], [-1.23, 5.68, 28.79], [-3.55, 6.42, 28.16], [-2.95, 3.84, 26.69], [1.84, 2.62, 36.39], [-0.51, 3.32, 36.38], [0.16, 0.94, 34.62], [1.84, 2.63, 32.6], [-0.51, 3.32, 32.6], [0.19, 0.92, 30.65], [1.85, 2.6, 28.73], [-0.48, 3.39, 28.39], [0.07, 0.95, 26.81], [-4.24, 8.73, 36.39], [3.54, 4.34, 36.38], [-5.92, 7.04, 34.62], [-4.24, 8.73, 32.6], [3.54, 4.34, 32.6], [-5.9, 7.02, 30.58], [-4.18, 8.76, 28.69], [3.52, 4.37, 28.65], [-6.18, 7.63, 26.37]], "largest_force_eV_per_A": 0.049}, "notes_on_the_results": {"warnings": ["ZrO₂'s bare levels, and so the dipole, are those of its partly filled plane, and may be far from a real surface's. So may the line-up, where the crystals hardly bond."]}, "run_times": ["structure search with the learned potential PET-MAD and D3 (171 atoms): 354 s on 16 vCPUs (AMD EPYC).", "r²SCAN+rVV10 potentials and edges of a bulk crystal in our DFT code (12 atoms): 8 s on 16 vCPUs (Intel Xeon).", "HSE06 band edges of a bulk crystal in our DFT code (12 atoms): 8 s on 16 vCPUs (AMD EPYC).", "r²SCAN+rVV10 relaxation of a slab in our DFT code, 2 runs (126 to 171 atoms): 123 to 1,112 s each on 16 vCPUs (AMD EPYC, Intel Xeon).", "r²SCAN+rVV10 single point of a slab in our DFT code (171 atoms): 222 s on 60 vCPUs (AMD EPYC).", "r²SCAN+rVV10 single point of a slab in our DFT code (126 atoms): 215 s on 16 vCPUs (AMD EPYC).", "r²SCAN+rVV10 relaxation of a slab in our DFT code, 3 runs (45 to 171 atoms): 149 to 3,735 s each on 16 vCPUs (AMD EPYC).", "r²SCAN+rVV10 single point of a slab in our DFT code, 2 runs (45 atoms): 149 to 152 s each on 16 vCPUs (AMD EPYC).", "r²SCAN+rVV10 single point of a slab in our DFT code (171 atoms): 1,386 s on 60 vCPUs (Intel Xeon)."]}